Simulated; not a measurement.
{"material": "Fm-3m Ir(111) on P4₂/nmc ZrO₂(101)", "family": "metals on semiconductors and insulators", "design": {"substrate": "ZrO2 P4_2/nmc", "film": "Ir", "fit": 1}, "method": "One abrupt interface between two stoichiometric slabs in vacuum, at 0 K, with the film strained to the substrate. Each crystal was relaxed beforehand in r²SCAN+rVV10 in VASP. The learned potential PET-MAD ranked its faces and endings, and with D3 chose the arrangement, and but for a ferromagnet set the film's thinning and inner displacements and each slab's far face, which DFT holds as they are. r²SCAN+rVV10 in our DFT code (PAW, 480 eV, dipole correction) relaxed up to 6 Å on each side of the interface, and the same atoms of each slab alone, for up to three pairs of endings. The values are those of the pair with the highest work of separation less what its two cuts cost in the potential. Band edges are those of the unstrained bulk crystals in HSE06, plus any spin–orbit shift from r²SCAN in VASP, lined up by the atoms' potentials in each slab's middle, and followed to the interface along any field there.", "check_against_measurements": {"summary": "The barriers were compared with published measurements on 249 pairs, whatever face was measured and with a pair's two barriers related by its measured gap, and were 0.45 eV off for electrons and 0.53 for holes (root mean square), with the largest misses on wide gaps. Their differences between two substrates under one metal beat predicting none, though for electrons only narrowly without the gaps of over 5 eV, but those between two metals on one substrate didn't: they were 0.44 eV off against 0.38, though 70% of those measured at 0.2 eV or more had the right sign. The works were compared with those of 62 pairs, mostly from liquid drops on ceramics or glass and then raised by 28% (the median by which the solid metals' calculated surface energies exceed their liquids' measured surface tensions), and were 0.76 J/m² too high on average, most of all on nitrides, SiC and diamond, and their differences were worse than predicting none (1.04 against 0.54 J/m²). The dipole is unchecked. Where two metals' barriers were calculated to differ by 0.65 eV or more, the measured difference was typically a third of that, so a ranking of metals is the calculation's, and may not hold in real contacts. The 25 electron barriers that were calculated at 0.6 eV or less, with 1.5 eV or more for holes, were 0.5 eV too low on average. About a fifth of the library was added after this comparison: most of its magnets, ordered alloys and semimetals, every crystal of over 24 atoms, and those with Pr, Nd or a noble gas. Eleven electron barriers with those metals, seven of them Cr's, were then 0.77 eV off, or 0.43 without Cr on BN, which was 2.2 eV too low. Three more were stopped unfinished.", "properties": {"electron barrier": {"bar": "missed, with an error in a change of substrate of 0.63 eV, against a bar of 0.40 and 1.31 for predicting no change", "least_change_taken_as_resolved": "0.65 eV"}, "hole barrier": {"bar": "missed, with an error in a change of substrate of 0.80 eV, against a bar of 0.40 and 1.71 for predicting no change", "least_change_taken_as_resolved": "0.8 eV"}}, "failed": {"a barrier's change between two metals on one substrate": "an error of 0.44 eV, against a bar of 0.40 and 0.38 for predicting no change", "work of separation": "an error in a change of 1.04 J/m², against a bar of 0.45 and 0.54 for predicting no change"}}, "known_limit": "Against measurements of liquid metals on crystals with a gap, this method's works of separation did worse than predicting no change. They are those of ideal, clean faces, and can be many times the measured ones, above all on diamond, SiC and nitrides.", "warnings": ["Nothing tests whether the two crystals would react, or whether this interface could be grown. Other faces, endings or oxygen contents can give very different values."], "substrate": {"formula": "ZrO2", "space_group": "P4_2/nmc", "lattice_lengths_A": [3.596, 3.596, 5.201], "face": "(101)", "cells_in_the_ending": 1, "outer_planes_before_relaxing": "O₂, Zr₂ at 0.9 Å, O₂ at 1.6 Å, O₂ at 3.1 Å", "hse06_gap_eV": 5.69, "spin_orbit_coupling_included": true, "bare_ionisation_energy_eV": 8.26, "bare_electron_affinity_eV": 2.57}, "film": {"formula": "Ir", "space_group": "Fm-3m", "lattice_lengths_A": [3.833, 3.833, 3.833], "face": "(111)", "cells_in_the_ending": 1, "outer_planes_before_relaxing": "Ir, Ir at 2.2 Å", "bare_work_function_eV": 5.6}, "fit": "7 cells of Ir(111) on 2 of ZrO₂(101), with [12-3] along [010], in 45.5 Å² and 126 atoms; the film is strained by +1.8% and +0.3% in the plane and −0.4% along its normal", "values": {"electron_barrier_eV": 2.47, "hole_barrier_eV": 3.23, "work_of_separation_J_per_m2": 1.58, "shortest_distance_across_A": 2.07, "interface_dipole_eV": 0.56}, "standard_errors": {}, "definitions": {"electron_barrier_eV": "The substrate's conduction edge less the Fermi level.", "hole_barrier_eV": "The Fermi level less the substrate's valence edge.", "work_of_separation_J_per_m2": "The energy to part the interface into two relaxed slabs, with the film still strained.", "shortest_distance_across_A": "The shortest distance between an atom of the substrate and one of the film.", "interface_dipole_eV": "How far joining raises the film's levels against the substrate's, from where a common vacuum level puts them."}, "search": ["the learned potential PET-MAD, with D3's dispersion, relaxed 32 placings, and has a work of separation of 1.60 J/m² for this one", "ZrO₂ ends, before relaxing and in one cell of its face, in O₂, Zr₂ at 0.9 Å, O₂ at 1.6 Å, O₂ at 3.1 Å"], "other_endings": [], "bonding": "shortest distance across 2.07 Å (Ir–O, the film's atom first); contacts within 1.17 times their covalent radii and 0.7 Å of both atoms' shortest: Ir–O 6.6 per nm² at 2.07–2.15 Å, Ir–Zr 8.8 per nm² at 2.70–3.36 Å", "structure": {"cell_A": [[-7.192, 0.0, 0.0], [-3.596, -6.323, 0.0], [0.0, 0.0, 46.08]], "symbols": "O O Zr Zr O O O O Zr Zr O O O O Zr Zr O O O O Zr Zr O O O O Zr Zr O O O O Zr Zr O O O O Zr Zr O O O O Zr Zr O O O O Zr Zr O O O O Zr Zr O O O O Zr Zr O O O O Zr Zr O O O O Zr Zr O O O O Zr Zr O O Ir Ir Ir Ir Ir Ir Ir Ir Ir Ir Ir Ir Ir Ir Ir Ir Ir Ir Ir Ir Ir Ir Ir Ir Ir Ir Ir Ir Ir Ir Ir Ir Ir Ir Ir Ir Ir Ir Ir Ir Ir Ir", "substrate_atoms": 84, "positions_from_the_learned_potential_A": [[-5.41, -0.57, 6.81], [-7.19, -4.06, 7.02], [-7.17, -1.75, 7.75], [-5.4, -5.01, 7.64], [-5.39, -2.62, 8.33], [-7.2, -6.21, 8.59], [-5.4, -4.79, 9.72], [-7.19, -2.03, 9.99], [-7.19, -6.03, 10.64], [-5.39, -2.91, 10.58], [-5.39, -0.58, 11.21], [-7.19, -4.15, 11.49], [-5.39, -2.71, 12.67], [-7.19, -6.3, 12.97], [-7.19, -4.0, 13.56], [-5.39, -0.83, 13.56], [-5.39, -4.85, 14.15], [-7.19, -2.12, 14.45], [-5.39, -0.67, 15.63], [-7.19, -4.26, 15.92], [-7.19, -1.95, 16.52], [-5.39, -5.11, 16.52], [-5.39, -2.81, 17.11], [-7.19, -0.07, 17.4], [-5.39, -4.95, 18.59], [-7.19, -2.21, 18.88], [-7.19, -6.23, 19.47], [-5.39, -3.07, 19.47], [-5.39, -0.76, 20.07], [-7.19, -4.35, 20.36], [-5.38, -2.9, 21.53], [-7.24, -0.16, 21.85], [-7.22, -4.2, 22.41], [-5.4, -0.99, 22.45], [-5.41, -4.98, 23.17], [-7.09, -2.3, 23.31], [-5.35, -0.77, 24.62], [-7.37, -4.42, 24.82], [-7.22, -2.16, 25.34], [-5.41, -5.27, 25.31], [-5.4, -3.11, 25.73], [-0.19, -0.32, 26.29], [-1.82, -0.57, 6.81], [-3.59, -4.06, 7.02], [-3.58, -1.75, 7.75], [-8.99, -5.01, 7.64], [-1.79, -2.62, 8.33], [-3.6, -6.21, 8.59], [-8.99, -4.79, 9.72], [-3.59, -2.03, 9.99], [-3.59, -6.03, 10.64], [-1.8, -2.91, 10.58], [-1.8, -0.58, 11.21], [-3.6, -4.15, 11.49], [-1.8, -2.71, 12.67], [-3.6, -6.3, 12.97], [-3.6, -4.0, 13.56], [-1.8, -0.83, 13.56], [-8.99, -4.85, 14.15], [-3.6, -2.12, 14.45], [-1.8, -0.67, 15.63], [-3.6, -4.26, 15.92], [-3.6, -1.95, 16.52], [-8.99, -5.11, 16.52], [-1.8, -2.81, 17.11], [-3.6, -0.07, 17.4], [-8.99, -4.95, 18.59], [-3.6, -2.21, 18.88], [-3.6, -6.23, 19.47], [-1.8, -3.07, 19.47], [-1.8, -0.76, 20.07], [-3.6, -4.35, 20.36], [-1.79, -2.9, 21.58], [-3.56, -0.16, 21.85], [-3.6, -4.2, 22.42], [-1.8, -1.04, 22.38], [-9.0, -5.11, 22.79], [-3.68, -2.31, 23.32], [-1.79, -0.93, 24.42], [-3.46, -4.49, 24.8], [-3.62, -2.1, 25.34], [-9.01, -5.31, 25.67], [-1.87, -2.89, 26.18], [-3.3, -0.18, 26.27], [-7.98, -2.37, 39.27], [-8.49, -3.87, 37.13], [-2.32, -2.66, 34.94], [-7.96, -2.35, 32.71], [-8.47, -3.85, 30.54], [-2.31, -2.7, 28.27], [-7.47, -5.08, 39.27], [-4.38, -0.26, 37.13], [-9.0, -5.37, 34.94], [-7.45, -5.07, 32.7], [-4.36, -0.26, 30.53], [-8.99, -5.35, 28.38], [-5.41, -3.27, 39.27], [-5.92, -4.77, 37.13], [-6.94, -3.57, 34.94], [-5.39, -3.26, 32.72], [-5.91, -4.79, 30.52], [-6.93, -3.56, 28.4], [-4.9, -5.98, 39.27], [-1.81, -1.16, 37.13], [-6.43, -6.28, 34.94], [-4.89, -5.98, 32.7], [-1.79, -1.15, 30.44], [-6.46, -6.25, 28.29], [-2.84, -4.17, 39.27], [-3.35, -5.68, 37.13], [-4.37, -4.47, 34.94], [-2.83, -4.16, 32.7], [-3.34, -5.67, 30.54], [-4.37, -4.46, 28.4], [-5.93, -0.56, 39.27], [-6.43, -2.06, 37.13], [-7.46, -0.86, 34.94], [-5.91, -0.55, 32.7], [-6.44, -2.04, 30.53], [-7.41, -0.82, 28.3], [-3.36, -1.46, 39.27], [-3.87, -2.97, 37.13], [-4.89, -1.76, 34.94], [-3.34, -1.47, 32.71], [-3.82, -2.95, 30.52], [-4.88, -1.76, 28.41]], "relaxed_positions_A": [[-5.41, -0.57, 6.81], [-7.19, -4.06, 7.02], [-7.17, -1.75, 7.75], [-5.4, -5.01, 7.64], [-5.39, -2.62, 8.33], [-7.2, -6.21, 8.59], [-5.4, -4.79, 9.72], [-7.19, -2.03, 9.99], [-7.19, -6.03, 10.64], [-5.39, -2.91, 10.58], [-5.39, -0.58, 11.21], [-7.19, -4.15, 11.49], [-5.39, -2.71, 12.67], [-7.19, -6.3, 12.97], [-7.19, -4.0, 13.56], [-5.39, -0.83, 13.56], [-5.39, -4.85, 14.15], [-7.19, -2.12, 14.45], [-5.39, -0.67, 15.63], [-7.19, -4.26, 15.92], [-7.19, -1.95, 16.52], [-5.39, -5.11, 16.52], [-5.39, -2.81, 17.11], [-7.19, -0.07, 17.4], [-5.39, -4.95, 18.59], [-7.19, -2.21, 18.88], [-7.19, -6.23, 19.47], [-5.39, -3.07, 19.47], [-5.39, -0.76, 20.07], [-7.19, -4.35, 20.36], [-5.39, -2.9, 21.53], [-7.24, -0.17, 21.84], [-7.21, -4.19, 22.42], [-5.39, -0.99, 22.46], [-5.41, -4.99, 23.15], [-7.1, -2.29, 23.31], [-5.34, -0.75, 24.62], [-7.37, -4.43, 24.8], [-7.22, -2.17, 25.35], [-5.4, -5.26, 25.31], [-5.4, -3.1, 25.68], [-0.19, -0.33, 26.29], [-1.82, -0.57, 6.81], [-3.59, -4.06, 7.02], [-3.58, -1.75, 7.75], [-8.99, -5.01, 7.64], [-1.79, -2.62, 8.33], [-3.6, -6.21, 8.59], [-8.99, -4.79, 9.72], [-3.59, -2.03, 9.99], [-3.59, -6.03, 10.64], [-1.8, -2.91, 10.58], [-1.8, -0.58, 11.21], [-3.6, -4.15, 11.49], [-1.8, -2.71, 12.67], [-3.6, -6.3, 12.97], [-3.6, -4.0, 13.56], [-1.8, -0.83, 13.56], [-8.99, -4.85, 14.15], [-3.6, -2.12, 14.45], [-1.8, -0.67, 15.63], [-3.6, -4.26, 15.92], [-3.6, -1.95, 16.52], [-8.99, -5.11, 16.52], [-1.8, -2.81, 17.11], [-3.6, -0.07, 17.4], [-8.99, -4.95, 18.59], [-3.6, -2.21, 18.88], [-3.6, -6.23, 19.47], [-1.8, -3.07, 19.47], [-1.8, -0.76, 20.07], [-3.6, -4.35, 20.36], [-1.79, -2.9, 21.57], [-3.56, -0.17, 21.83], [-3.59, -4.2, 22.43], [-1.8, -1.03, 22.4], [-8.99, -5.11, 22.78], [-3.67, -2.31, 23.32], [-1.79, -0.92, 24.43], [-3.46, -4.51, 24.78], [-3.62, -2.08, 25.35], [-9.01, -5.3, 25.7], [-1.89, -2.9, 26.18], [-3.28, -0.16, 26.29], [-7.98, -2.37, 39.26], [-8.49, -3.87, 37.12], [-2.32, -2.67, 34.93], [-7.96, -2.36, 32.71], [-8.47, -3.85, 30.54], [-2.3, -2.7, 28.28], [-7.47, -5.08, 39.26], [-4.38, -0.26, 37.12], [-9.0, -5.38, 34.93], [-7.45, -5.08, 32.71], [-4.36, -0.27, 30.54], [-8.99, -5.35, 28.4], [-5.41, -3.27, 39.26], [-5.92, -4.78, 37.12], [-6.94, -3.57, 34.93], [-5.4, -3.27, 32.73], [-5.91, -4.79, 30.52], [-6.91, -3.56, 28.39], [-4.9, -5.98, 39.26], [-1.81, -1.16, 37.12], [-6.43, -6.28, 34.93], [-4.89, -5.98, 32.71], [-1.8, -1.16, 30.45], [-6.46, -6.26, 28.3], [-2.84, -4.18, 39.26], [-3.35, -5.68, 37.12], [-4.38, -4.47, 34.93], [-2.83, -4.17, 32.71], [-3.35, -5.67, 30.55], [-4.37, -4.45, 28.39], [-5.93, -0.56, 39.26], [-6.43, -2.07, 37.12], [-7.46, -0.86, 34.93], [-5.92, -0.56, 32.71], [-6.44, -2.04, 30.52], [-7.41, -0.81, 28.31], [-3.36, -1.47, 39.26], [-3.87, -2.97, 37.12], [-4.89, -1.76, 34.93], [-3.34, -1.47, 32.71], [-3.83, -2.95, 30.51], [-4.88, -1.77, 28.4]], "largest_force_eV_per_A": 0.024}, "run_times": ["structure search with the learned potential PET-MAD and D3 (126 atoms): 345 s on 16 vCPUs (AMD EPYC).", "r²SCAN+rVV10 potentials and edges of a bulk crystal in our DFT code (6 atoms): 4 s on 16 vCPUs (AMD EPYC).", "HSE06 band edges of a bulk crystal in our DFT code (6 atoms): 6 s on 16 vCPUs (AMD EPYC).", "r²SCAN+rVV10 relaxation of a slab in our DFT code, 3 runs (42 to 126 atoms): 69 to 558 s each on 16 vCPUs (AMD EPYC, Intel Xeon).", "r²SCAN+rVV10 single point of a slab in our DFT code (126 atoms): 158 s on 60 vCPUs (AMD EPYC).", "r²SCAN+rVV10 single point of a slab in our DFT code, 2 runs (42 to 84 atoms): 153 to 182 s each on 16 vCPUs (AMD EPYC, Intel Xeon)."]}